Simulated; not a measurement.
{"material": "Pm-3m CoAl(110) on F-43m BAs(110)", "family": "metals on semiconductors and insulators", "design": {"substrate": "BAs", "film": "CoAl", "fit": 1}, "method": "One abrupt interface between two stoichiometric slabs in vacuum, at 0 K, with the film strained to the substrate. Indices are on the axes of each space group's standard setting. Each crystal was relaxed beforehand in r²SCAN+rVV10 in VASP. The learned potential PET-MAD ranked its faces and endings, and with D3 chose the arrangement, and but for magnetic metals and some other magnets set the film's thinning and inner displacements and each slab's far face, which DFT holds as they are. r²SCAN+rVV10 in our DFT code (PAW, 480 eV, dipole correction) relaxed up to 6 Å on each side of the interface, and the same atoms of each slab alone, for up to three pairs of endings. The values are those of the pair with the highest work of separation less the cost of its two cuts, which is the potential's less what the bare slabs gain in DFT. Band edges are those of the unstrained bulk crystals in HSE06, plus any spin–orbit shift from r²SCAN in VASP, lined up by the atoms' potentials in each slab's middle, and followed to the interface along any field there.", "check_against_measurements": {"summary": "The barriers were compared with published measurements on 249 pairs, whatever face was measured and with a pair's two barriers related by its measured gap, and were 0.45 eV off for electrons and 0.53 for holes (root mean square), with the largest misses on wide gaps. Their differences between two substrates under one metal beat predicting none, though for electrons only narrowly without the gaps of over 5 eV, but those between two metals on one substrate didn't: they were 0.44 eV off against 0.38, though 70% of those measured at 0.2 eV or more had the right sign. The works were compared with those of 62 pairs, mostly from liquid drops on ceramics or glass and then raised by 28% (the median by which the solid metals' calculated surface energies exceed their liquids' measured surface tensions), and were 0.76 J/m² too high on average, most of all on nitrides, SiC and diamond, and their differences were worse than predicting none (1.04 against 0.54 J/m²). The dipole is unchecked. Where two metals' barriers were calculated to differ by 0.65 eV or more, the measured difference was typically a third of that, so a ranking of metals is the calculation's, and may not hold in real contacts. The 25 electron barriers that were calculated at 0.6 eV or less, with 1.5 eV or more for holes, were 0.5 eV too low on average. About a fifth of the library was added after this comparison: most of its magnets, ordered alloys and semimetals, every crystal of over 24 atoms, and those with Pr, Nd or a noble gas. Eleven electron barriers with those metals, seven of them Cr's, were then 0.77 eV off, or 0.43 without Cr on BN, which was 2.2 eV too low. Three more were stopped unfinished.", "properties": {"electron barrier": {"bar": "missed, with an error in a change of substrate of 0.63 eV, against a bar of 0.40 and 1.31 for predicting no change", "least_change_taken_as_resolved": "0.65 eV"}, "hole barrier": {"bar": "missed, with an error in a change of substrate of 0.80 eV, against a bar of 0.40 and 1.71 for predicting no change", "least_change_taken_as_resolved": "0.8 eV"}}, "failed": {"a barrier's change between two metals on one substrate": "an error of 0.44 eV, against a bar of 0.40 and 0.38 for predicting no change", "work of separation": "an error in a change of 1.04 J/m², against a bar of 0.45 and 0.54 for predicting no change"}}, "known_limit": "Against measurements of liquid metals on crystals with a gap, this method's works of separation did worse than predicting no change. They are those of ideal, clean faces, and can be many times the measured ones, above all on diamond, SiC and nitrides. Our DFT code often warns that a k-mesh, which is shifted off Γ, lacks the crystal's symmetry. For 107 bulk crystals with that warning, the HSE06 gaps were within 0.1 eV of VASP's. Its effect on the slabs is untested.", "warnings": ["Nothing tests how far the two crystals would react in time, or whether this interface could be grown. Other faces, endings or oxygen contents can give very different values."], "caution": "Some of these results are doubtful; see the notes after them.", "substrate": {"formula": "BAs", "space_group": "F-43m", "lattice_lengths_A": [4.78, 4.78, 4.78], "face": "(110)", "cells_in_the_ending": 1, "outer_planes_before_relaxing": "BAs, BAs at 1.7 Å", "on_the_relaxed_bare_face": "each element's outermost atom lies at a depth of 0.0 Å for As and 0.5 Å for B", "hse06_gap_eV": 1.75, "r2scan_rvv10_gap_without_spin_orbit_coupling_eV": 1.34, "spin_orbit_coupling_included": true, "bare_ionisation_energy_eV": 5.45, "bare_electron_affinity_eV": 3.69}, "film": {"formula": "CoAl", "space_group": "Pm-3m", "lattice_lengths_A": [2.817, 2.817, 2.817], "face": "(110)", "cells_in_the_ending": 1, "outer_planes_before_relaxing": "CoAl, CoAl at 2.0 Å", "on_the_relaxed_bare_face": "each element's outermost atom lies at a depth of 0.0 Å for Al and 0.2 Å for Co", "note": "The lattice lengths are the unstrained crystal's, and the bare levels the strained film's.", "bare_work_function_eV": 5.01}, "fit": "3 cells of CoAl(110) on 2 of BAs(110), with [1-11] along [001], in 32.3 Å² and 92 atoms; the film is strained by −2.0% and −2.0% in the plane and +0.8% along its normal", "values": {"electron_barrier_eV": 1.27, "hole_barrier_eV": 0.48, "work_of_separation_J_per_m2": 2.5, "shortest_distance_across_A": 2.14, "interface_dipole_eV": 0.05}, "standard_errors": {}, "definitions": {"electron_barrier_eV": "The substrate's conduction edge less the Fermi level.", "hole_barrier_eV": "The Fermi level less the substrate's valence edge.", "work_of_separation_J_per_m2": "The energy to part the interface into two relaxed slabs, with the film still strained.", "shortest_distance_across_A": "The shortest distance between an atom of the substrate and one of the film.", "interface_dipole_eV": "How far joining raises the film's levels against the substrate's, from where a common vacuum level puts them."}, "search": ["the learned potential PET-MAD, with D3's dispersion, relaxed 32 placings, and has a work of separation of 2.80 J/m² for this one", "BAs ends, before relaxing and in one cell of its face, in BAs, BAs at 1.7 Å", "CoAl ends, before relaxing and in one cell of its face, in CoAl, CoAl at 2.0 Å"], "other_endings": [], "bonding": "shortest distance across 2.14 Å (Co–B, the film's atom first); contacts within 1.17 times their covalent radii and 0.7 Å of both atoms' shortest: Co–B 6.2 per nm² at 2.14–2.18 Å, Co–As 6.2 per nm² at 2.31–2.38 Å, Al–As 6.2 per nm² at 2.59–2.60 Å", "structure": {"cell_A": [[0.0, 4.78, 0.0], [-6.761, 0.0, 0.0], [0.0, 0.0, 48.0]], "symbols": "B As B As B As B As B As B As B As B As B As B As B As B As B As B As B As B As B As B As B As B As B As B As B As B As B As B As B As B As Co Al Co Al Co Al Co Al Co Al Co Al Co Al Co Al Co Al Co Al Co Al Co Al Co Al Co Al Co Al Co Al Co Al Co Al", "substrate_atoms": 56, "positions_from_the_learned_potential_A": [[-1.69, 2.12, 7.46], [-3.38, 1.12, 6.93], [-3.38, 4.78, 8.76], [-1.69, 3.61, 8.77], [-1.69, 2.38, 10.48], [-3.38, 1.19, 10.46], [-3.38, 0.0, 12.15], [-1.69, 3.59, 12.15], [-1.69, 2.39, 13.84], [-3.38, 1.2, 13.84], [-3.38, 0.0, 15.53], [-1.69, 3.59, 15.53], [-1.69, 2.39, 17.22], [-3.38, 1.2, 17.22], [-3.38, 4.78, 18.91], [-1.69, 3.59, 18.91], [-1.69, 2.39, 20.6], [-3.38, 1.2, 20.6], [-3.38, 0.0, 22.29], [-1.69, 3.59, 22.29], [-1.69, 2.39, 23.98], [-3.38, 1.2, 23.98], [-3.38, 4.78, 25.67], [-1.69, 3.59, 25.65], [-1.69, 2.35, 27.31], [-3.39, 1.2, 27.37], [-3.41, 0.09, 29.1], [-1.7, 3.67, 28.86], [-5.07, 2.12, 7.46], [-0.0, 1.12, 6.93], [-0.0, 4.78, 8.76], [-5.07, 3.61, 8.77], [-5.07, 2.38, 10.48], [-6.76, 1.19, 10.46], [0.0, 0.0, 12.15], [-5.07, 3.59, 12.15], [-5.07, 2.39, 13.84], [0.0, 1.2, 13.84], [0.0, 0.0, 15.53], [-5.07, 3.59, 15.53], [-5.07, 2.39, 17.22], [0.0, 1.2, 17.22], [0.0, 4.78, 18.91], [-5.07, 3.59, 18.91], [-5.07, 2.39, 20.6], [0.0, 1.2, 20.6], [0.0, 0.0, 22.29], [-5.07, 3.59, 22.29], [-5.07, 2.39, 23.98], [0.0, 1.2, 23.98], [-0.0, 4.78, 25.68], [-5.07, 3.6, 25.64], [-5.06, 2.37, 27.28], [-6.75, 1.21, 27.38], [-6.75, 4.77, 29.02], [-5.08, 3.51, 28.95], [-6.47, 1.05, 40.89], [-1.97, 0.25, 41.07], [-0.84, 4.23, 38.94], [-0.84, 1.84, 38.98], [-6.48, 1.05, 36.96], [-1.97, 0.25, 36.98], [-0.84, 4.23, 34.97], [-0.84, 1.84, 34.97], [-6.48, 1.06, 32.98], [-1.97, 0.25, 32.96], [-0.8, 4.24, 30.95], [-0.83, 1.83, 30.87], [-1.97, 2.64, 40.89], [-4.22, 1.85, 41.07], [-3.1, 1.05, 38.94], [-3.1, 3.44, 38.98], [-1.97, 2.64, 36.96], [-4.22, 1.84, 36.98], [-3.09, 1.05, 34.98], [-3.09, 3.43, 34.97], [-1.96, 2.64, 32.97], [-4.21, 1.84, 32.98], [-3.08, 1.01, 31.0], [-3.13, 3.41, 30.99], [-4.22, 4.24, 40.89], [-6.47, 3.44, 41.07], [-5.35, 2.64, 38.94], [-5.35, 0.25, 38.98], [-4.22, 4.23, 36.96], [-6.48, 3.44, 36.98], [-5.35, 2.64, 34.98], [-5.35, 0.25, 34.97], [-4.23, 4.23, 33.01], [-6.48, 3.45, 32.98], [-5.36, 2.66, 31.08], [-5.33, 0.33, 30.93]], "relaxed_positions_A": [[-1.69, 2.12, 7.46], [-3.38, 1.12, 6.93], [-3.38, 4.78, 8.76], [-1.69, 3.61, 8.77], [-1.69, 2.38, 10.48], [-3.38, 1.19, 10.46], [-3.38, 0.0, 12.15], [-1.69, 3.59, 12.15], [-1.69, 2.39, 13.84], [-3.38, 1.2, 13.84], [-3.38, 0.0, 15.53], [-1.69, 3.59, 15.53], [-1.69, 2.39, 17.22], [-3.38, 1.2, 17.22], [-3.38, 4.78, 18.91], [-1.69, 3.59, 18.91], [-1.69, 2.39, 20.6], [-3.38, 1.2, 20.6], [-3.38, 0.0, 22.29], [-1.69, 3.59, 22.29], [-1.69, 2.39, 23.98], [-3.38, 1.2, 23.98], [-3.38, 4.78, 25.68], [-1.69, 3.59, 25.66], [-1.69, 2.35, 27.31], [-3.39, 1.2, 27.37], [-3.42, 0.08, 29.11], [-1.72, 3.66, 28.88], [-5.07, 2.12, 7.46], [-0.0, 1.12, 6.93], [-0.0, 4.78, 8.76], [-5.07, 3.61, 8.77], [-5.07, 2.38, 10.48], [-6.76, 1.19, 10.46], [0.0, 0.0, 12.15], [-5.07, 3.59, 12.15], [-5.07, 2.39, 13.84], [0.0, 1.2, 13.84], [0.0, 0.0, 15.53], [-5.07, 3.59, 15.53], [-5.07, 2.39, 17.22], [0.0, 1.2, 17.22], [0.0, 4.78, 18.91], [-5.07, 3.59, 18.91], [-5.07, 2.39, 20.6], [0.0, 1.2, 20.6], [0.0, 0.0, 22.29], [-5.07, 3.59, 22.29], [-5.07, 2.39, 23.98], [0.0, 1.2, 23.98], [-0.0, 4.78, 25.68], [-5.07, 3.59, 25.65], [-5.07, 2.37, 27.29], [-6.76, 1.21, 27.37], [-6.77, 4.77, 29.03], [-5.1, 3.54, 28.95], [-6.46, 1.07, 40.96], [-1.95, 0.27, 41.14], [-0.83, 4.25, 39.01], [-0.83, 1.86, 39.05], [-6.46, 1.07, 37.03], [-1.96, 0.27, 37.05], [-0.83, 4.25, 35.02], [-0.83, 1.86, 35.03], [-6.47, 1.07, 33.02], [-1.96, 0.27, 32.98], [-0.8, 4.25, 31.0], [-0.81, 1.83, 30.9], [-1.95, 2.66, 40.96], [-4.21, 1.87, 41.14], [-3.08, 1.07, 39.01], [-3.08, 3.46, 39.05], [-1.96, 2.66, 37.03], [-4.21, 1.86, 37.05], [-3.08, 1.07, 35.03], [-3.08, 3.46, 35.03], [-1.95, 2.66, 33.01], [-4.2, 1.86, 33.01], [-3.07, 1.04, 30.99], [-3.12, 3.44, 31.06], [-4.21, 4.26, 40.96], [-6.46, 3.46, 41.14], [-5.34, 2.66, 39.01], [-5.34, 0.27, 39.05], [-4.21, 4.25, 37.03], [-6.46, 3.46, 37.05], [-5.34, 2.66, 35.03], [-5.34, 0.27, 35.03], [-4.22, 4.26, 33.06], [-6.46, 3.46, 33.01], [-5.36, 2.68, 31.09], [-5.32, 0.34, 30.99]], "largest_force_eV_per_A": 0.01}, "notes_on_the_results": {"warnings": ["Alone, the slab of BAs has states deep in its gap, as a face that isn't fully reconstructed does. Its bare levels, the dipole and the work may therefore be far from a real surface's, and so may the line-up where the crystals hardly bond."]}, "run_times": ["structure search with the learned potential PET-MAD and D3 (92 atoms): 239 s on 16 vCPUs (AMD EPYC).", "r²SCAN+rVV10 potentials and edges of a bulk crystal in our DFT code (2 atoms): 4 s on 16 vCPUs (AMD EPYC).", "HSE06 band edges of a bulk crystal in our DFT code (2 atoms): 8 s on 16 vCPUs (Intel Xeon).", "r²SCAN+rVV10 relaxation of a slab in our DFT code, 3 runs (36 to 92 atoms): 85 to 314 s each on 16 vCPUs (Intel Xeon).", "r²SCAN+rVV10 single point of a slab in our DFT code, 3 runs (36 to 92 atoms): 57 to 260 s each on 16 vCPUs (AMD EPYC)."]}